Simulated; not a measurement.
{"property": "wetting of a surface by a metal: the energies of its first pseudomorphic layers", "metal": "Os", "substrate": "Hf(0001)", "series": ["Whole layers on Hf(0001), by the metal", "Whole layers of Os, by the substrate"], "slab": "The slab was cut from the bulk crystal, and its lowest 2 atoms are held. Its cell has 8 atoms.", "method": "Plane-wave PAW DFT, with a dipole correction, a 15×15 k-mesh and 0.15 eV of Gaussian smearing, from which the energies are extrapolated to none. r²SCAN+rVV10 (cutoff 570 eV) chose the structures. PBEsol (420 eV), rev-vdW-DF2 (420 eV) and RPBE (420 eV) relaxed those again wherever they give a value, with no wider search. Each of these has its own lattice constant, with r²SCAN+rVV10's c/a. In the DFT code each final energy had a search for lower electronic states with collinear spins, which doesn't try every magnetic order. There is no spin–orbit, zero-point or thermal term, and no vibrations were calculated. The free atom is in each method's lowest state, which needn't be the real atom's.", "search": "Each layer has one atom in the face's smallest cell. It was relaxed from each deep hollow of the best stack so far. Each method then relaxed the best again from a shifted start with no symmetry, while the other places may be saddles. The buried layer began as the first, with its atom and the substrate's top one swapped. The face's smallest cell allows nothing with a longer period, such as a slightly denser or looser layer, a dislocation, a ripple, or an alloy or antiferromagnetic order within a layer, any of which could lie lower. The clean face is unreconstructed too, which favours wetting where the real one reconstructs.", "definitions": "A layer's energy is the best stack's with it less the best without it, for each atom, over the unstrained bulk metal. If the first is negative, a whole layer is lower than large islands on this bare surface, so the metal wets it in equilibrium. If it's positive, this pseudomorphic layer alone doesn't wet.", "known_errors": "This method missed our own mark against measurements. In r²SCAN+rVV10 the first layer's sign gave the observed growth in 29 of 35 pairs, and wrongly said 'wets' in 1 and 'does not wet' in 5, while guessing that metals alone are wetted gets 29. Most of the latter misses are cobalt's. Real growth needn't be in equilibrium, and no nitride or carbide was among those pairs. On twelve of their own faces, metals' layers, which should be zero, were within 0.04 eV of it (about 1% of their cohesive energies). The smallest cell can hold a layer that isn't stable. Growing a stack layer by layer can miss a lower one. ", "doubts": ["Some of these results are doubtful; see the notes after them."], "layers'_energies_over_the_bulk_metal_eV": {"layer 1": {"r²SCAN+rVV10": 0.69, "PBEsol": 0.77, "rev-vdW-DF2": 0.64, "RPBE": 0.55}, "layer 2": {"r²SCAN+rVV10": 2.01, "PBEsol": 1.83, "rev-vdW-DF2": 1.76, "RPBE": 1.85}, "layer 3": {"r²SCAN+rVV10": 1.07, "PBEsol": 0.96, "rev-vdW-DF2": 0.9, "RPBE": 0.96}}, "agreement_on_the_sign": {"layer 1": "all 4 methods agree", "layer 2": "all 4 methods agree", "layer 3": "all 4 methods agree"}, "first_layer's_change_of_the_surface_energy_J_per_m2": {"r²SCAN+rVV10": 1.26, "PBEsol": 1.42, "rev-vdW-DF2": 1.17, "RPBE": 0.97}, "first_layer's_binding_against_free_atoms_eV": {"r²SCAN+rVV10": 7.87, "PBEsol": 8.69, "rev-vdW-DF2": 8.07, "RPBE": 7.05}, "first_layer_buried_under_the_substrate's_top_layer_over_lying_on_it_eV": {"r²SCAN+rVV10": -0.68, "PBEsol": -0.64, "rev-vdW-DF2": -0.61, "RPBE": -0.53}, "free_atom's_unpaired_electrons": {"r²SCAN+rVV10": 4.0, "PBEsol": 4.0, "rev-vdW-DF2": 4.0, "RPBE": 4.0}, "bulk_metal_cohesive_energy_eV": {"r²SCAN+rVV10": 8.56, "PBEsol": 9.46, "rev-vdW-DF2": 8.71, "RPBE": 7.59}, "in_r²SCAN+rVV10": {"surface_cell_ang": [[3.186, 0.0], [1.593, 2.759]], "bulk_metal": "hcp, with a = 2.731 Å and c = 4.309 Å", "principal_strains_of_the_layers_percent": {"against its own hcp (0001)": [16.7, 16.7]}, "clean_slab": {"work_function_eV": 4.35}, "with 1 layer": {"neighbours_beneath_from_the_first_layer_up": ["3 Hf at 2.57 Å"], "top_layer's_other_places_over_this_one_eV": {"3 Hf at 2.56 Å, and straight above Hf at a depth of 4.50 Å": 0.0}, "Hirshfeld_moments_from_the_first_layer_up_muB": [0.04], "top_layer's_d_band_centre_within_-10_to_8_eV_of_the_Fermi_level_eV": -0.92, "work_function_eV": 4.27, "atoms_ang": ["Hf 0.000 0.000 2.000", "Hf 3.186 1.840 4.513", "Hf 0.000 0.000 7.077", "Hf 3.186 1.840 9.572", "Hf 0.000 0.000 12.093", "Hf 3.186 1.840 14.617", "Hf 0.000 0.000 17.088", "Hf 3.186 1.840 19.790", "Os 6.372 3.679 21.584"]}, "with 2 layers": {"neighbours_beneath_from_the_first_layer_up": ["3 Hf at 2.76 Å", "3 Os at 2.58 Å, and straight above Hf at a depth of 3.87 Å"], "top_layer's_other_places_over_this_one_eV": {"3 Os at 2.56 Å, and straight above Hf at a depth of 6.46 Å": 0.23}, "Hirshfeld_moments_from_the_first_layer_up_muB": [0.0, 0.01], "top_layer's_d_band_centre_within_-10_to_8_eV_of_the_Fermi_level_eV": -1.32, "work_function_eV": 5.0, "atoms_ang": ["Hf 0.000 0.000 2.000", "Hf 3.186 1.840 4.513", "Hf 0.000 0.000 7.075", "Hf 3.186 1.839 9.571", "Hf 0.000 0.000 12.096", "Hf 3.186 1.840 14.594", "Hf 0.000 0.000 17.130", "Hf 3.187 1.840 19.677", "Os 6.373 3.680 21.737", "Os 7.966 4.599 23.545"]}, "with 3 layers": {"neighbours_beneath_from_the_first_layer_up": ["3 Hf at 2.75 Å", "3 Os at 2.66 Å, and straight above Hf at a depth of 3.98 Å", "3 Os at 2.56 Å, and straight above Os at a depth of 3.70 Å"], "top_layer's_other_places_over_this_one_eV": {"3 Os at 2.50 Å, and straight above Hf at a depth of 8.22 Å": 0.26}, "Hirshfeld_moments_from_the_first_layer_up_muB": [0.0, 0.0, 0.0], "top_layer's_d_band_centre_within_-10_to_8_eV_of_the_Fermi_level_eV": -1.51, "work_function_eV": 4.76, "atoms_ang": ["Hf 0.000 0.000 2.000", "Hf 3.186 1.840 4.513", "Hf 0.000 0.000 7.076", "Hf 3.186 1.840 9.571", "Hf 0.000 0.000 12.097", "Hf 3.186 1.840 14.597", "Hf 0.000 0.000 17.126", "Hf 3.186 1.839 19.675", "Os 6.372 3.679 21.724", "Os 7.965 4.599 23.652", "Os 11.151 6.438 25.427"]}, "with the buried layer": {"top_atoms_ang": ["Hf 3.186 1.840 14.593", "Hf 0.000 0.000 17.149", "Os 3.186 1.840 19.192", "Hf 4.779 2.759 21.106"]}}, "notes_on_the_results": {"doubts": ["The clean slab is magnetic in r²SCAN+rVV10 and RPBE, which may be an artefact, and the energies there include whatever of that magnetism the metal quenches."]}, "run_times": ["r²SCAN+rVV10 relaxation of a bulk metal in the DFT code, 2 runs (2 atoms): 16 to 18 s each on 8 vCPUs (AMD EPYC).", "r²SCAN+rVV10 relaxation of a clean slab (8 atoms): 300 s on 16 vCPUs (AMD EPYC).", "r²SCAN+rVV10 relaxation of whole layers, with the search for lower states, in the DFT code, 8 runs (9 to 11 atoms): 861 to 2,321 s each on 8 vCPUs (AMD EPYC).", "r²SCAN+rVV10 relaxation of whole layers from a shifted start, with no symmetry, in the DFT code, 4 runs (9 to 11 atoms): 344 to 815 s each on 8 vCPUs (AMD EPYC).", "PBEsol relaxation of a bulk metal in the DFT code, 2 runs (2 atoms): 9 to 10 s each on 8 vCPUs (AMD EPYC).", "PBEsol relaxation of a clean slab (8 atoms): 28 s on 16 vCPUs (AMD EPYC).", "PBEsol relaxation of whole layers, with the search for lower states, in the DFT code, 4 runs (9 to 11 atoms): 135 to 436 s each on 8 vCPUs (AMD EPYC).", "PBEsol relaxation of whole layers from a shifted start, with no symmetry, in the DFT code, 4 runs (9 to 11 atoms): 95 to 125 s each on 8 vCPUs (AMD EPYC).", "rev-vdW-DF2 relaxation of a bulk metal in the DFT code, 2 runs (2 atoms): 12 to 17 s each on 8 vCPUs (AMD EPYC).", "rev-vdW-DF2 relaxation of a clean slab (8 atoms): 25 s on 16 vCPUs (AMD EPYC).", "rev-vdW-DF2 relaxation of whole layers, with the search for lower states, in the DFT code, 4 runs (9 to 11 atoms): 189 to 433 s each on 8 vCPUs (AMD EPYC).", "rev-vdW-DF2 relaxation of whole layers from a shifted start, with no symmetry, in the DFT code, 4 runs (9 to 11 atoms): 87 to 116 s each on 8 vCPUs (AMD EPYC).", "RPBE relaxation of a bulk metal in the DFT code, 2 runs (2 atoms): 9 to 22 s each on 8 vCPUs (AMD EPYC).", "RPBE relaxation of a clean slab (8 atoms): 32 s on 16 vCPUs (AMD EPYC).", "RPBE relaxation of whole layers, with the search for lower states, in the DFT code, 4 runs (9 to 11 atoms): 333 to 721 s each on 8 vCPUs (AMD EPYC).", "RPBE relaxation of whole layers from a shifted start, with no symmetry, in the DFT code, 4 runs (9 to 11 atoms): 179 to 465 s each on 8 vCPUs (AMD EPYC).", "r²SCAN+rVV10 single point of a clean slab, with the search for lower states, in the DFT code (8 atoms): 324 s on 16 vCPUs (AMD EPYC).", "r²SCAN+rVV10 states of a free atom in the DFT code (1 atoms): 363 s on 8 vCPUs (AMD EPYC).", "PBEsol single point of a clean slab, with the search for lower states, in the DFT code (8 atoms): 90 s on 16 vCPUs (AMD EPYC).", "PBEsol states of a free atom in the DFT code (1 atoms): 23 s on 8 vCPUs (AMD EPYC).", "rev-vdW-DF2 single point of a clean slab, with the search for lower states, in the DFT code (8 atoms): 69 s on 16 vCPUs (AMD EPYC).", "rev-vdW-DF2 states of a free atom in the DFT code (1 atoms): 43 s on 8 vCPUs (AMD EPYC).", "RPBE single point of a clean slab, with the search for lower states, in the DFT code (8 atoms): 120 s on 16 vCPUs (AMD EPYC).", "RPBE states of a free atom in the DFT code (1 atoms): 55 s on 8 vCPUs (AMD EPYC)."]}